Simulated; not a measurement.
{"series": "Adsorption of the hydrogen halides on hydroxylated bixbyite Y₂O₃(111), with 3.1 bridging OH per nm²", "what_changes": "the halogen", "about": "These values are gathered from the members' own records, and the series may have further members that aren't given here. A pair of members is compared in the methods that have both. The methods disagree on it if two put it in opposite orders, each by more than any stated margin, and it's otherwise too close to tell if one is within that margin. Signs are counted likewise. A percentage is null where the mean size is within the margin. Agreement between methods doesn't show that they're right.", "quantities": [{"quantity": "adsorption energy, in eV", "methods_and_checks": ["Plane-wave PAW DFT, with one adsorbate in a periodic slab's cell. A learned potential proposed the poses, r²SCAN+rVV10 relaxed the best, and the other functionals took its lowest structure, which they relaxed again on metals and left as it was elsewhere, so another form may be lower in them. Each value is for the lowest structure found in which the adsorbate stays whole, counted from the clean slab and the free adsorbate, and is negative for binding. A member that reacted in every start, or in effect in its lowest structure, is missing. Reactions weren't searched for and no barrier was calculated, so a member with no remark on a lower product may be only metastable too. Members can also differ in their cell, as each one's coverage shows, and unlike surfaces in their slab's thickness and in how fully they're ended."], "members": [{"member": "HF", "note": "0.5 per nm²; F bonded to the surface's Y at 2.41 Å, hydrogen-bonded, with 1 Y–O bond of the slab opened; the search also met a lower product of a reaction, at -2.37 eV in r²SCAN+rVV10; its class is unchecked against measurements", "r²SCAN+rVV10": -0.81, "rev-vdW-DF2": -0.7, "RPBE-D3": -0.6, "HSE06-D3": -0.76, "ωB97M-V": -0.65}, {"member": "HCl", "note": "0.5 per nm²; Cl partly bonded to the surface's Y at 3.40 Å; the search also met a lower product of a reaction, at -2.88 eV in r²SCAN+rVV10; its class is unchecked against measurements", "r²SCAN+rVV10": -0.32, "rev-vdW-DF2": -0.24, "RPBE-D3": -0.16, "HSE06-D3": -0.32, "ωB97M-V": -0.31}, {"member": "HBr", "note": "0.5 per nm²; Br bonded to the surface's Y at 3.33 Å; the search also met a lower product of a reaction, at -3.07 eV in r²SCAN+rVV10; its class is unchecked against measurements", "r²SCAN+rVV10": -0.42, "rev-vdW-DF2": -0.33, "RPBE-D3": -0.29, "HSE06-D3": -0.46, "ωB97M-V": -0.41}], "agreement": {"margin": 0.05, "all methods": {"on_each_member's_sign": {"agree": 3, "disagree": 0}, "on_each_pair's_order": {"agree": 3, "disagree": 0}}, "rev-vdW-DF2 against r²SCAN+rVV10": {"on_each_member's_sign": {"agree": 3, "disagree": 0}, "on_each_pair's_order": {"agree": 3, "disagree": 0}, "mean_difference": 0.0933, "mean_absolute_difference_as_percent_of_the_mean_size": 18.1, "mean_absolute_difference_in_changes_between_members_as_percent_of_their_mean_size": 6.1}, "RPBE-D3 against r²SCAN+rVV10": {"on_each_member's_sign": {"agree": 3, "disagree": 0}, "on_each_pair's_order": {"agree": 3, "disagree": 0}, "mean_difference": 0.167, "mean_absolute_difference_as_percent_of_the_mean_size": 32.3, "mean_absolute_difference_in_changes_between_members_as_percent_of_their_mean_size": 16.3}, "HSE06-D3 against r²SCAN+rVV10": {"on_each_member's_sign": {"agree": 3, "disagree": 0}, "on_each_pair's_order": {"agree": 3, "disagree": 0}, "mean_difference": 0.00333, "mean_absolute_difference_as_percent_of_the_mean_size": 5.8, "mean_absolute_difference_in_changes_between_members_as_percent_of_their_mean_size": 18.4}, "ωB97M-V against r²SCAN+rVV10": {"on_each_member's_sign": {"agree": 3, "disagree": 0}, "on_each_pair's_order": {"agree": 3, "disagree": 0}, "mean_difference": 0.06, "mean_absolute_difference_as_percent_of_the_mean_size": 11.6, "mean_absolute_difference_in_changes_between_members_as_percent_of_their_mean_size": 30.6}}}]}